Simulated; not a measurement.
{"formula": "Ag14AlSi", "space_group": "Amm2", "property": "Bader charges", "method": {"name": "r²SCAN, with Bader's analysis of the density", "program": "our DFT code", "known_error": "In our tests on over 100 crystals, our DFT code's and VASP's mean charges of an element differed by 0.01 e in the median, and by about 0.3 e at most, in perchlorates, where our DFT code's match a calculation with all the electrons."}, "notes": ["Sites are numbered by element in the order of the structure's list, and are given only where an element's atoms differ by 0.05 e or more.", "A Bader charge is not an oxidation state: in a salt it's usually smaller, and in an alloy it also counts how the atoms share the space.", "Our own script averages the atoms' charges, and gives any maximum of the density on a bond between two like atoms of a non-metal or metalloid to those atoms.", "Electrons between the atoms, as in an electride, count as an atom's unless the density has a maximum there."], "values": {"mean_charges_e": {"Ag": -0.06, "Al": 1.04, "Si": -0.18}, "charges_of_unlike_sites_e": {"Ag1": 0.0, "Ag2": -0.02, "Ag3": -0.08, "Ag4": 0.01, "Ag5": -0.01, "Ag6": -0.13, "Ag7": -0.11}, "mean_basin_volumes_Å3": {"Ag": 17.3, "Al": 11.8, "Si": 17.8}}, "structure": {"cell": {"a": 9.377, "b": 5.787, "c": 10.023}, "sites": [["Ag", "2a", 0, 0, 0], ["Ag", "2a", 0, 0, 0.5], ["Ag", "4c", 0.2499, 0, 0.6694], ["Ag", "4c", 0.2499, 0, 0.1686], ["Ag", "4d", 0, 0.2499, 0.2516], ["Ag", "4e", 0.5, 0.2498, 0.5889], ["Ag", "8f", 0.2579, 0.2504, 0.4166], ["Al", "2b", 0.5, 0, 0.8344], ["Si", "2b", 0.5, 0, 0.3358]], "relaxed_in": "r²SCAN", "starting_structure": "a guess, made by putting other elements into a known structure and scaling its cell"}, "ground_state": {"method": "r²SCAN", "program": "our DFT code", "energy_above_hull_meV_per_atom": 67, "magnetic_order": "none"}, "run_times": {"this_property": ["Our DFT code, r²SCAN single point with Bader charges (16 atoms, 864 k-points): 31 s on 16 vCPUs (AMD EPYC)."]}}